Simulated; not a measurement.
{"subject": "Diffusion of Al in place of Ta, with one Ta vacancy, along the (10-11) twin boundary of TaN (WC type)", "series": ["Vacancies, alone or with a guest, diffusing along the (10-11) twin boundary of TaN (WC type), in which the moving element changes", "Diffusion of Al in place of Ta, with one Ta vacancy, along grain boundaries of TaN (WC type), in which the boundary changes"], "method": "Plane-wave PAW r²SCAN, at a cutoff of 510 eV, with no spin–orbit coupling, zero-point energy, tunnelling or entropy. The periodic cell has 256 sites and one defect, 9.7 Å from its images. Its size is fixed, as are the atoms at its second boundary, 15.5 Å away. The perfect crystal's cell has 128 sites, and meshes that are about as dense. The perfect crystal's lowest form was also relaxed in r²SCAN in a cell of 432 sites. That changes its lowest energy by -0.21 eV in r²SCAN, and the segregation energies count from there. PBEsol and RPBE take r²SCAN's change. The perfect crystal's barriers are still the smaller cell's. A learned potential proposed the defect's forms and the hops between them, some of several atoms at once, within about 4.5 Å of the boundary. An optimiser of ours then relaxed on r²SCAN's forces the forms that might be lowest, and the forms and saddles of the lowest routes, aiming at 0.03 eV/Å, on 4 k-points and with a Gaussian smearing of 0.25 eV. Those runs had no spin. Hops in which atoms pass from site to site in a ring round the cell were left out. Each relaxed hop was traced from end to end, in steps that move no atom by more than about 1 Å, so a short one may have no points but its ends and its top. No frequencies were calculated. Each energy is a single point on 21 k-points, with a search for lower electronic states, extrapolated from a smearing of 0.15 eV. There the program solves a few k-points and interpolates to the rest, and the search's trials take a coarser mesh. The other methods are such single points on r²SCAN's deciding structures, on 21 k-points, scaled to their own volume of TaN: PBEsol (480 eV, lengths × 0.9954) and RPBE (480 eV, lengths × 1.0098). Lengths, charges and moments are r²SCAN's. A route is a chain of hops that carries Al on without end, at least partly along the named direction, and its migration barrier is its highest point over that defect's lowest form. A guest and its vacancy or extra atom travel together, within about half the cell's width, so routes on which they part are left out. Of the host's atoms only Ta was sent from site to site, so forms and routes with antisites weren't sought, though any that turned up count. They could raise or lower the barrier. Each migration barrier counts from the lowest state in its own cell, so where the boundary binds the mover it can have a higher one than the crystal and still carry more.", "known_errors": "In random cases without a gap, a second search, twice as hard and on another potential, changed the easiest direction's value by 0.03 eV on average (2% of the mean value), and by over 0.1 eV in 4 of 32, and the other direction's by 0.02 eV on average (1% of the mean value), and by over 0.1 eV in 3 of 32. In tests, mostly of metals' grain boundaries, a new search in a cell of about twice the area changed the easiest direction's value by 0.15 eV on average (8% of the mean value), and by over 0.1 eV in 7 of 12, and the other direction's by 0.13 eV on average (6% of the mean value), and by over 0.1 eV in 3 of 11. One ordered boundary or interface at 0 K isn't a real one, which is more disordered and has many routes. ", "lab_check": "Too few measurements could be compared to pass or fail our migration barriers in conducting compounds. The mean error of r²SCAN was 1.56 eV for 3 loosely measured activation energies of guests in films of TiN (205% of their size, with all of ours too high). Such measurements disagree widely, and a film may have open gaps between its grains.", "clean_boundary": {"method": "r²SCAN", "crystal": "WC type", "disorientation_deg": 82.79, "energy_J_m2": 1.628, "excess_volume_A": 0.28, "work_of_separation_J_m2": 4.86, "roomiest_hole_radius_A": 2.07, "roomiest_hole_radius_in_the_bulk_A": 1.84, "repeat_in_coincidence_cells": 1, "found_by": "A search of 859 trials on interatomic potentials, ranked by the learned PET-MAD, varied the grains' slide, the boundary's number of atoms and its repeat, at the crystal's composition. r²SCAN relaxed the lowest candidates, and this is the lowest of those that ended soundly, or the simplest that ties with it."}, "doubts": ["Some of these results are doubtful; see the notes after them."], "in_the_perfect_crystal": [{"defect": "Al in place of Ta, with one Ta vacancy", "searched": {"PET-MAD": {"starts": 41, "forms": 24, "paths": 173}, "r²SCAN": {"forms": 8, "paths": 3, "further_tops_looked_at": 4}}, "forms": [{"form": "A", "Al": {"neighbours_A": {"N": [1.85, 1.85, 1.85]}, "next_atom_beyond_those_A": 3.12, "Voronoi_volume_A3": 13.0, "from_the_nearest_Ta_site_A": 1.1, "Bader_charge_e": 2.37, "moment_muB": -0.0}, "emptiest_Ta_site_before_it_was_emptied": {"neighbours_A": {"N": [2.23, 2.23, 2.23, 2.23, 2.23, 2.23]}, "next_atom_beyond_those_A": 2.88, "Voronoi_volume_A3": 10.8}, "nearest_atom_to_that_site_now_A": 1.79, "Al_to_that_A": 1.79, "over_the_lowest_form_eV": {"r²SCAN": 0.0}}, {"form": "B", "Al": {"neighbours_A": {"N": [2.14, 2.14, 2.22, 2.22, 2.28, 2.28]}, "next_atom_beyond_those_A": 2.79, "Voronoi_volume_A3": 10.7, "from_the_nearest_Ta_site_A": 0.14, "Bader_charge_e": 2.4}, "emptiest_Ta_site_before_it_was_emptied": {"neighbours_A": {"N": [2.23, 2.23, 2.23, 2.23, 2.23, 2.23]}, "next_atom_beyond_those_A": 2.88, "Voronoi_volume_A3": 10.8}, "nearest_atom_to_that_site_now_A": 2.32, "Al_to_that_A": 3.03, "over_the_lowest_form_eV": {"r²SCAN": 0.05}}], "main_hops": [{"hop": 1, "between_forms": ["B", "B"], "atoms_that_move_A": [["Al", 3.13]], "Al_at_the_top": {"neighbours_A": {"N": [1.83, 1.83]}, "next_atom_beyond_those_A": 2.47, "Voronoi_volume_A3": 12.4, "Bader_charge_e": 2.26, "moment_muB": 0.07}, "top_over_its_two_ends_eV": {"r²SCAN": [1.14, 1.14]}, "top_over_the_lowest_form_eV": {"r²SCAN": 1.19}}, {"hop": 2, "between_forms": ["B", "B"], "atoms_that_move_A": [["Ta", 2.77]], "Ta_at_the_top": {"neighbours_A": {"N": [1.94, 1.94]}, "next_atom_beyond_those_A": 2.55, "Voronoi_volume_A3": 12.9, "Bader_charge_e": 1.95, "moment_muB": 0.21}, "top_over_its_two_ends_eV": {"r²SCAN": [3.34, 3.34]}, "top_over_the_lowest_form_eV": {"r²SCAN": 3.39}}], "lowest_route_in_any_direction": {"hops_in_a_repeat": 4, "repeat_A": 2.94, "highest_hop": 2, "migration_barrier_eV": {"r²SCAN": 3.39, "PBEsol": 3.39, "RPBE": 3.16}}}], "at_the_boundary": [{"defect": "Al in place of Ta, with one Ta vacancy", "searched": {"PET-MAD": {"starts": 88, "forms": 89, "paths": 756}, "r²SCAN": {"forms": 23, "paths": 12, "further_tops_looked_at": 22}}, "forms": [{"form": "A", "Al": {"height_A": 1.22, "neighbours_A": {"N": [1.96, 2.12, 2.12, 2.13]}, "next_atom_beyond_those_A": 2.4, "Voronoi_volume_A3": 11.2, "from_the_nearest_Ta_site_A": 0.26, "Bader_charge_e": 2.35}, "emptiest_Ta_site_before_it_was_emptied": {"height_A": 1.02, "neighbours_A": {"N": [2.13, 2.13, 2.24, 2.24, 2.31, 2.48]}, "next_atom_beyond_those_A": 2.78, "Voronoi_volume_A3": 11.6}, "nearest_atom_to_that_site_now_A": 2.25, "Al_to_that_A": 4.22, "over_the_lowest_form_eV": {"r²SCAN": 0.0}}, {"form": "B", "Al": {"height_A": 1.12, "neighbours_A": {"N": [1.9, 2.22, 2.26, 2.3, 2.3]}, "next_atom_beyond_those_A": 2.84, "Voronoi_volume_A3": 12.3, "from_the_nearest_Ta_site_A": 0.05, "Bader_charge_e": 2.28}, "emptiest_Ta_site_before_it_was_emptied": {"height_A": 1.02, "neighbours_A": {"N": [2.13, 2.13, 2.24, 2.24, 2.31, 2.48]}, "next_atom_beyond_those_A": 2.78, "Voronoi_volume_A3": 11.6}, "nearest_atom_to_that_site_now_A": 2.25, "Al_to_that_A": 2.82, "over_the_lowest_form_eV": {"r²SCAN": 0.2}}, {"form": "C", "Al": {"height_A": 1.18, "neighbours_A": {"N": [1.91, 2.0, 2.08, 2.13]}, "next_atom_beyond_those_A": 2.44, "Voronoi_volume_A3": 11.3, "from_the_nearest_Ta_site_A": 0.37, "Bader_charge_e": 2.4, "moment_muB": 0.0}, "emptiest_Ta_site_before_it_was_emptied": {"height_A": 1.12, "neighbours_A": {"N": [2.06, 2.16, 2.25, 2.27, 2.27]}, "next_atom_beyond_those_A": 2.78, "Voronoi_volume_A3": 11.9}, "nearest_atom_to_that_site_now_A": 1.99, "Al_to_that_A": 3.06, "over_the_lowest_form_eV": {"r²SCAN": 0.32}}, {"form": "D", "Al": {"height_A": 1.24, "neighbours_A": {"N": [2.02, 2.07, 2.11, 2.2, 2.36]}, "next_atom_beyond_those_A": 2.66, "Voronoi_volume_A3": 11.5, "from_the_nearest_Ta_site_A": 0.28, "Bader_charge_e": 2.35}, "emptiest_Ta_site_before_it_was_emptied": {"height_A": 1.02, "neighbours_A": {"N": [2.13, 2.13, 2.24, 2.24, 2.31, 2.48]}, "next_atom_beyond_those_A": 2.78, "Voronoi_volume_A3": 11.6}, "nearest_atom_to_that_site_now_A": 2.22, "Al_to_that_A": 2.86, "over_the_lowest_form_eV": {"r²SCAN": 0.48}}, {"form": "E", "Al": {"height_A": 0.58, "neighbours_A": {"N": [1.88, 1.99, 1.99]}, "next_atom_beyond_those_A": 2.57, "Voronoi_volume_A3": 12.5, "from_the_nearest_Ta_site_A": 1.57, "Bader_charge_e": 1.92, "moment_muB": 0.0}, "emptiest_Ta_site_before_it_was_emptied": {"height_A": 1.12, "neighbours_A": {"N": [2.06, 2.16, 2.25, 2.27, 2.27]}, "next_atom_beyond_those_A": 2.78, "Voronoi_volume_A3": 11.9}, "nearest_atom_to_that_site_now_A": 1.57, "Al_to_that_A": 1.57, "over_the_lowest_form_eV": {"r²SCAN": 0.86}}, {"form": "F", "Al": {"height_A": 1.25, "neighbours_A": {"N": [1.92, 2.04, 2.08, 2.17]}, "next_atom_beyond_those_A": 2.48, "Voronoi_volume_A3": 11.3, "from_the_nearest_Ta_site_A": 0.28, "Bader_charge_e": 2.27, "moment_muB": 0.01}, "emptiest_Ta_site_before_it_was_emptied": {"height_A": 2.96, "neighbours_A": {"N": [2.08, 2.22, 2.23, 2.23, 2.23, 2.23]}, "next_atom_beyond_those_A": 2.88, "Voronoi_volume_A3": 10.5}, "nearest_atom_to_that_site_now_A": 2.11, "Al_to_that_A": 2.68, "over_the_lowest_form_eV": {"r²SCAN": 1.19}}, {"form": "G", "Al": {"height_A": 1.15, "neighbours_A": {"N": [2.02, 2.07, 2.11, 2.27, 2.45]}, "next_atom_beyond_those_A": 2.58, "Voronoi_volume_A3": 11.0, "from_the_nearest_Ta_site_A": 0.24, "Bader_charge_e": 2.36, "moment_muB": 0.0}, "emptiest_Ta_site_before_it_was_emptied": {"height_A": 1.12, "neighbours_A": {"N": [2.06, 2.16, 2.25, 2.27, 2.27]}, "next_atom_beyond_those_A": 2.78, "Voronoi_volume_A3": 11.9}, "nearest_atom_to_that_site_now_A": 1.62, "Al_to_that_A": 4.1, "host_atoms_well_off_their_sites": 1, "over_the_lowest_form_eV": {"r²SCAN": 2.67}}], "main_hops": [{"hop": 1, "between_forms": ["C", "E"], "atoms_that_move_A": [["Al", 1.7]], "Al_at_the_top": {"height_A": 0.9, "neighbours_A": {"N": [1.86, 1.9]}, "next_atom_beyond_those_A": 2.51, "Voronoi_volume_A3": 12.8, "Bader_charge_e": 1.96, "moment_muB": 0.02}, "top_over_its_two_ends_eV": {"r²SCAN": [0.82, 0.28]}, "top_over_the_lowest_form_eV": {"r²SCAN": 1.14}}, {"hop": 2, "between_forms": ["A", "C"], "atoms_that_move_A": [["Ta", 2.6]], "Ta_at_the_top": {"height_A": 0.42, "neighbours_A": {"N": [1.94, 1.98]}, "next_atom_beyond_those_A": 2.71, "Voronoi_volume_A3": 15.6, "Bader_charge_e": 1.35}, "top_over_its_two_ends_eV": {"r²SCAN": [2.74, 2.42]}, "top_over_the_lowest_form_eV": {"r²SCAN": 2.74}}, {"hop": 3, "between_forms": ["G", "B"], "atoms_that_move_A": [["Al", 3.02], ["Ta", 1.68]], "Al_at_the_top": {"height_A": 0.63, "neighbours_A": {"N": [2.03, 2.06, 2.14, 2.17]}, "next_atom_beyond_those_A": 2.48, "Voronoi_volume_A3": 11.4, "Bader_charge_e": 2.37, "moment_muB": 0.0}, "top_over_its_two_ends_eV": {"r²SCAN": [0.62, 3.1]}, "top_over_the_lowest_form_eV": {"r²SCAN": 3.3}}, {"hop": 4, "between_forms": ["F", "D"], "atoms_that_move_A": [["Ta", 2.87]], "Ta_at_the_top": {"height_A": 2.31, "neighbours_A": {"N": [1.91, 1.96]}, "next_atom_beyond_those_A": 2.35, "Voronoi_volume_A3": 11.9, "Bader_charge_e": 2.13, "moment_muB": 0.01}, "top_over_its_two_ends_eV": {"r²SCAN": [2.65, 3.35]}, "top_over_the_lowest_form_eV": {"r²SCAN": 3.84}}], "lowest_route_along_[1-210]": {"hops_in_a_repeat": 8, "repeat_A": {"[1-210]": 2.94, "[10-1-2]": 0.0}, "highest_hop": 2, "migration_barrier_eV": {"r²SCAN": 2.74, "PBEsol": 2.76, "RPBE": 2.54}}, "lowest_route_along_[10-1-2]": {"hops_in_a_repeat": 11, "repeat_A": {"[1-210]": 1.47, "[10-1-2]": 3.85}, "highest_hop": 4, "migration_barrier_eV": {"r²SCAN": 3.84, "PBEsol": 4.01, "RPBE": 3.66}}}], "result": {"in the perfect crystal": {"migration_barrier_eV": {"r²SCAN": 3.39, "PBEsol": 3.39, "RPBE": 3.16}}, "along [1-210]": {"migration_barrier_eV": {"r²SCAN": 2.74, "PBEsol": 2.76, "RPBE": 2.54}}, "along [10-1-2]": {"migration_barrier_eV": {"r²SCAN": 3.84, "PBEsol": 4.01, "RPBE": 3.66}}, "segregation_energy_eV_negative_if_bound": {"r²SCAN": -1.81, "PBEsol": -1.74, "RPBE": -1.69}, "easiest_top_over_the_lowest_state_in_the_perfect_crystal_eV": {"r²SCAN": 0.93, "PBEsol": 1.02, "RPBE": 0.86}, "easiest_direction_less_the_perfect_crystal_eV": {"r²SCAN": -0.65, "PBEsol": -0.63, "RPBE": -0.62}, "agreement": "The methods agree on the sign. In r²SCAN, PBEsol and RPBE the migration barrier is lower along the boundary. They span 0.03 eV, or 5% of the largest.", "with_the_segregation_energy_counted": {"about": "That difference plus the segregation energy is the change in the activation energy of the flux that this defect carries, while it's dilute and in equilibrium with the perfect crystal. A strongly bound one soon fills its sites, and then gains less. Another defect may carry more.", "easiest_direction_less_the_perfect_crystal_eV": {"r²SCAN": -2.47, "PBEsol": -2.37, "RPBE": -2.31}, "agreement": "The methods agree on the sign. In r²SCAN, PBEsol and RPBE that flux has a lower activation energy along the boundary. They span 0.16 eV, or 6% of the largest."}, "log10_rates": {"about": "The common logarithm of (kT/h) exp(−E/kT), per second, with that migration barrier as E. The prefactor is assumed, and entropies and correlation are left out, so it may be off by a few powers of ten. It's for a defect that is already there.", "at_100_C": {"easiest direction": {"r²SCAN": -24.1, "PBEsol": -24.4, "RPBE": -21.4, "spread": 3.0}, "perfect crystal": {"r²SCAN": -32.9, "PBEsol": -32.9, "RPBE": -29.8, "spread": 3.1}}, "at_400_C": {"easiest direction": {"r²SCAN": -7.4, "PBEsol": -7.5, "RPBE": -5.9, "spread": 1.6}, "perfect crystal": {"r²SCAN": -12.2, "PBEsol": -12.2, "RPBE": -10.5, "spread": 1.7}}}}, "structures": {"of": "Al in place of Ta, with one Ta vacancy, at the boundary, relaxed in r²SCAN", "cell_A": [[5.873, 7.6913, 0.0], [-5.873, 7.6913, 0.0], [0.0, 0.0, 31.0727]], "boundary_at_z_A": 15.54, "symbols": "N N N N N N N N N N N N N N N N Ta Ta Ta Ta Ta Ta Ta Ta Ta Ta Ta Ta Ta Ta Ta Ta N N N N N N N N N N N N N N N N N N N N N N N N N N N N N N N N N N N N N N N N N N N N N N N N N N N N N N N N N N N N N N N N N N N N N N N N N N N N N N N N N N N N N N N N N N N N N N N N N N N N N N N N N N N N N N N N Ta Ta Ta Ta Ta Ta Ta Ta Ta Ta Ta Ta Ta Ta Ta Ta Ta Ta Ta Ta Ta Ta Ta Ta Ta Ta Ta Ta Ta Ta Ta Ta Ta Ta Ta Ta Ta Ta Ta Ta Ta Ta Ta Ta Ta Ta Ta Ta Ta Ta Ta Ta Ta Ta Ta Ta Ta Ta Ta Ta Ta Ta Ta Ta Ta Ta Ta Ta Ta Ta Ta Ta Ta Ta Ta Ta Ta Ta Ta Ta Ta Ta Ta Ta Ta Ta Ta Ta Ta Ta Ta Ta Ta Ta Ta Ta Ta Ta Ta Ta Ta Ta Ta Ta Ta Ta Ta Ta Ta Ta Al", "lowest_form_A": [[-0.73, 3.06, 1.44], [2.2, 0.39, 30.19], [-2.2, 6.9, 1.44], [0.73, 4.24, 30.19], [-3.67, 10.75, 1.44], [-0.73, 8.08, 30.19], [0.73, 6.9, 1.44], [3.67, 4.24, 30.19], [-0.73, 10.75, 1.44], [2.2, 8.08, 30.19], [-2.2, 14.59, 1.44], [0.73, 11.93, 30.19], [2.2, 10.75, 1.44], [5.14, 8.08, 30.19], [0.73, 14.59, 1.44], [3.67, 11.93, 30.19], [2.2, 0.92, 1.12], [-0.73, 2.7, 30.06], [0.73, 4.76, 1.12], [-2.2, 6.55, 30.06], [-0.73, 8.61, 1.12], [-3.67, 10.39, 30.06], [3.67, 4.76, 1.12], [0.73, 6.55, 30.06], [2.2, 8.61, 1.12], [-0.73, 10.39, 30.06], [0.73, 12.45, 1.12], [-2.2, 14.24, 30.06], [5.14, 8.61, 1.12], [2.2, 10.39, 30.06], [3.67, 12.45, 1.12], [0.73, 14.24, 30.06], [2.2, 0.94, 3.37], [0.73, 2.62, 5.27], [0.73, 0.45, 7.18], [-0.74, 2.13, 9.09], [2.19, -0.04, 11.02], [0.63, 1.65, 12.86], [-0.73, 3.37, 14.8], [2.22, 0.86, 17.02], [-0.73, 2.99, 18.86], [0.74, 1.26, 20.77], [0.74, 3.41, 22.69], [2.21, 1.71, 24.6], [-0.73, 3.86, 26.52], [0.74, 2.17, 28.44], [0.73, 4.79, 3.37], [-0.74, 6.47, 5.27], [-0.74, 4.3, 7.18], [-2.21, 5.97, 9.1], [0.72, 3.79, 11.02], [-0.74, 5.47, 12.94], [-2.15, 7.19, 14.64], [0.74, 4.67, 16.97], [-2.2, 6.8, 18.9], [-0.72, 5.1, 20.78], [-0.72, 7.25, 22.69], [0.74, 5.56, 24.6], [-2.2, 7.71, 26.52], [-0.73, 6.01, 28.44], [-0.74, 8.63, 3.37], [-2.21, 10.31, 5.26], [-2.21, 8.14, 7.18], [-3.68, 9.82, 9.08], [-0.73, 7.64, 10.98], [-2.12, 9.34, 12.83], [-3.67, 11.09, 14.71], [-0.72, 8.53, 16.94], [-3.66, 10.64, 18.9], [-2.19, 8.94, 20.78], [-2.19, 11.1, 22.69], [-0.73, 9.4, 24.6], [-3.67, 11.55, 26.52], [-2.2, 9.86, 28.44], [3.67, 4.79, 3.37], [2.2, 6.47, 5.27], [2.2, 4.3, 7.18], [0.73, 5.96, 9.1], [3.66, 3.8, 11.01], [2.19, 5.46, 12.94], [0.71, 7.28, 14.66], [3.69, 4.64, 16.95], [0.75, 6.79, 18.89], [2.22, 5.1, 20.78], [2.21, 7.25, 22.69], [3.68, 5.56, 24.6], [0.74, 7.71, 26.52], [2.2, 6.01, 28.44], [2.2, 8.63, 3.37], [0.73, 10.31, 5.27], [0.73, 8.14, 7.18], [-0.74, 9.82, 9.08], [2.19, 7.64, 11.0], [0.72, 9.33, 12.92], [-0.76, 11.07, 14.66], [2.22, 8.53, 16.93], [-0.71, 10.64, 18.89], [0.75, 8.94, 20.78], [0.74, 11.1, 22.69], [2.21, 9.4, 24.6], [-0.73, 11.55, 26.52], [0.74, 9.86, 28.44], [0.73, 12.48, 3.37], [-0.74, 14.16, 5.27], [-0.74, 11.99, 7.18], [-2.21, 13.66, 9.09], [0.73, 11.5, 11.0], [-0.75, 13.17, 12.92], [-2.21, 14.96, 14.65], [0.75, 12.38, 16.93], [-2.18, 14.48, 18.88], [-0.72, 12.79, 20.78], [-0.72, 14.94, 22.69], [0.74, 13.25, 24.6], [-2.2, 15.4, 26.52], [-0.73, 13.7, 28.44], [5.14, 8.63, 3.37], [3.67, 10.31, 5.27], [3.66, 8.14, 7.18], [2.2, 9.82, 9.09], [5.12, 7.65, 10.98], [3.66, 9.33, 12.93], [2.2, 11.09, 14.66], [5.16, 8.46, 16.84], [2.22, 10.64, 18.88], [3.68, 8.94, 20.76], [3.68, 11.1, 22.69], [5.14, 9.4, 24.6], [2.21, 11.55, 26.52], [3.67, 9.86, 28.44], [3.67, 12.48, 3.37], [2.2, 14.16, 5.26], [2.2, 11.99, 7.18], [0.73, 13.67, 9.09], [3.67, 11.5, 11.01], [2.19, 13.19, 12.94], [0.68, 14.88, 14.64], [3.68, 12.4, 16.95], [0.75, 14.49, 18.89], [2.21, 12.79, 20.78], [2.21, 14.94, 22.69], [3.68, 13.25, 24.6], [0.74, 15.4, 26.52], [2.2, 13.7, 28.44], [0.73, 2.58, 3.02], [0.73, 0.42, 4.95], [-0.74, 2.1, 6.86], [0.73, 3.77, 8.78], [0.71, 1.6, 10.69], [-0.74, 3.27, 12.62], [0.74, 1.33, 18.51], [0.74, 3.46, 20.46], [2.21, 1.76, 22.37], [0.74, 0.07, 24.28], [0.74, 2.22, 26.19], [2.2, 0.52, 28.11], [-0.74, 6.43, 3.02], [-0.74, 4.26, 4.95], [-2.21, 5.94, 6.86], [-0.74, 7.61, 8.77], [-0.74, 5.44, 10.69], [-2.2, 7.15, 12.61], [0.73, 4.93, 14.55], [-2.2, 6.86, 16.62], [-0.73, 5.16, 18.54], [-0.72, 7.3, 20.46], [0.74, 5.61, 22.37], [-0.73, 3.92, 24.28], [-0.73, 6.07, 26.19], [0.74, 4.37, 28.11], [-2.2, 10.28, 3.02], [-2.21, 8.11, 4.95], [-3.68, 9.79, 6.86], [-2.21, 11.46, 8.77], [-2.2, 9.29, 10.68], [-3.68, 10.89, 12.64], [-0.8, 8.77, 14.49], [-3.64, 10.65, 16.61], [-2.2, 9.0, 18.54], [-2.19, 11.15, 20.46], [-0.72, 9.45, 22.37], [-2.2, 7.76, 24.28], [-2.2, 9.91, 26.19], [-0.73, 8.21, 28.11], [2.2, 6.43, 3.02], [2.2, 4.26, 4.95], [0.73, 5.94, 6.86], [2.2, 7.61, 8.77], [2.19, 5.42, 10.7], [0.72, 7.13, 12.59], [3.66, 4.95, 14.54], [0.76, 6.8, 16.64], [2.22, 5.13, 18.54], [2.22, 7.3, 20.45], [3.68, 5.61, 22.37], [2.21, 3.92, 24.28], [2.21, 6.07, 26.19], [3.67, 4.37, 28.11], [0.73, 10.28, 3.02], [0.73, 8.11, 4.95], [-0.74, 9.79, 6.86], [0.73, 11.47, 8.77], [0.73, 9.29, 10.67], [-0.74, 10.97, 12.57], [2.18, 8.8, 14.52], [-0.67, 10.68, 16.65], [0.75, 8.99, 18.54], [0.75, 11.15, 20.46], [2.22, 9.46, 22.36], [0.74, 7.76, 24.28], [0.74, 9.91, 26.19], [2.2, 8.21, 28.11], [-0.74, 14.12, 3.02], [-0.74, 11.96, 4.95], [-2.21, 13.63, 6.86], [-0.74, 15.31, 8.77], [-0.74, 13.14, 10.68], [-2.21, 14.83, 12.58], [0.71, 12.64, 14.54], [-2.19, 14.49, 16.64], [-0.72, 12.84, 18.54], [-0.72, 15.0, 20.45], [0.74, 13.3, 22.37], [-0.73, 11.61, 24.28], [-0.73, 13.76, 26.19], [0.74, 12.06, 28.11], [3.67, 10.28, 3.02], [3.67, 8.11, 4.95], [2.2, 9.79, 6.86], [3.66, 11.47, 8.77], [3.66, 9.29, 10.68], [2.2, 10.98, 12.59], [5.16, 8.76, 14.56], [2.22, 10.66, 16.64], [3.7, 9.01, 18.49], [3.68, 11.15, 20.45], [5.15, 9.46, 22.36], [3.68, 7.76, 24.28], [3.68, 9.91, 26.19], [5.14, 8.21, 28.11], [2.2, 14.12, 3.02], [2.2, 11.96, 4.95], [0.73, 13.63, 6.86], [2.19, 15.31, 8.77], [2.19, 13.15, 10.69], [0.71, 14.86, 12.62], [3.68, 12.64, 14.55], [0.75, 14.56, 16.61], [2.22, 12.85, 18.52], [2.21, 15.0, 20.46], [3.68, 13.3, 22.37], [2.21, 11.61, 24.28], [2.21, 13.76, 26.19], [3.67, 12.06, 28.11], [-0.75, 3.16, 16.75]], "top_of_the_easiest_route_A": [[-0.73, 3.06, 1.44], [2.2, 0.39, 30.19], [-2.2, 6.9, 1.44], [0.73, 4.24, 30.19], [-3.67, 10.75, 1.44], [-0.73, 8.08, 30.19], [0.73, 6.9, 1.44], [3.67, 4.24, 30.19], [-0.73, 10.75, 1.44], [2.2, 8.08, 30.19], [-2.2, 14.59, 1.44], [0.73, 11.93, 30.19], [2.2, 10.75, 1.44], [5.14, 8.08, 30.19], [0.73, 14.59, 1.44], [3.67, 11.93, 30.19], [2.2, 0.92, 1.12], [-0.73, 2.7, 30.06], [0.73, 4.76, 1.12], [-2.2, 6.55, 30.06], [-0.73, 8.61, 1.12], [-3.67, 10.39, 30.06], [3.67, 4.76, 1.12], [0.73, 6.55, 30.06], [2.2, 8.61, 1.12], [-0.73, 10.39, 30.06], [0.73, 12.45, 1.12], [-2.2, 14.24, 30.06], [5.14, 8.61, 1.12], [2.2, 10.39, 30.06], [3.67, 12.45, 1.12], [0.73, 14.24, 30.06], [2.2, 0.95, 3.37], [0.73, 2.64, 5.26], [0.73, 0.47, 7.18], [-0.74, 2.15, 9.09], [2.19, -0.01, 11.02], [0.63, 1.69, 12.87], [-0.74, 3.4, 14.78], [2.19, 0.66, 17.1], [-0.71, 2.95, 18.84], [0.74, 1.23, 20.78], [0.74, 3.38, 22.69], [2.21, 1.69, 24.61], [-0.73, 3.85, 26.52], [0.74, 2.16, 28.45], [0.73, 4.79, 3.37], [-0.74, 6.48, 5.26], [-0.74, 4.32, 7.18], [-2.21, 6.0, 9.09], [0.72, 3.82, 11.02], [-0.75, 5.51, 12.94], [-2.2, 7.22, 14.66], [0.64, 4.71, 16.96], [-2.19, 6.78, 18.92], [-0.72, 5.08, 20.79], [-0.72, 7.23, 22.7], [0.74, 5.54, 24.6], [-2.2, 7.69, 26.52], [-0.73, 6.01, 28.45], [-0.74, 8.64, 3.37], [-2.21, 10.33, 5.26], [-2.21, 8.16, 7.18], [-3.68, 9.85, 9.09], [-0.74, 7.68, 10.99], [-2.12, 9.4, 12.84], [-3.74, 11.26, 14.69], [-0.71, 8.48, 17.01], [-3.66, 10.58, 18.96], [-2.19, 8.91, 20.8], [-2.19, 11.07, 22.7], [-0.72, 9.38, 24.61], [-3.66, 11.54, 26.52], [-2.2, 9.85, 28.45], [3.67, 4.79, 3.37], [2.2, 6.48, 5.26], [2.19, 4.31, 7.18], [0.73, 5.99, 9.09], [3.65, 3.83, 11.0], [2.19, 5.51, 12.92], [0.7, 7.3, 14.66], [3.73, 4.69, 16.94], [0.76, 6.76, 18.89], [2.22, 5.07, 20.76], [2.22, 7.22, 22.68], [3.68, 5.54, 24.6], [0.74, 7.69, 26.52], [2.2, 6.01, 28.45], [2.2, 8.64, 3.37], [0.73, 10.33, 5.26], [0.73, 8.16, 7.18], [-0.74, 9.84, 9.08], [2.19, 7.67, 10.99], [0.73, 9.36, 12.91], [-0.72, 11.15, 14.63], [2.22, 8.52, 16.95], [-0.72, 10.6, 18.89], [0.76, 8.91, 20.78], [0.75, 11.07, 22.69], [2.21, 9.38, 24.6], [-0.73, 11.54, 26.52], [0.74, 9.85, 28.45], [0.73, 12.48, 3.37], [-0.74, 14.17, 5.26], [-0.74, 12.01, 7.18], [-2.21, 13.69, 9.09], [0.73, 11.53, 10.99], [-0.75, 13.21, 12.91], [-2.2, 14.99, 14.66], [0.75, 12.38, 16.94], [-2.19, 14.45, 18.87], [-0.72, 12.76, 20.78], [-0.72, 14.92, 22.69], [0.74, 13.23, 24.6], [-2.2, 15.39, 26.52], [-0.73, 13.7, 28.45], [5.14, 8.64, 3.37], [3.67, 10.33, 5.26], [3.66, 8.16, 7.18], [2.19, 9.85, 9.08], [5.12, 7.68, 10.99], [3.66, 9.36, 12.93], [2.2, 11.11, 14.65], [5.25, 8.56, 16.87], [2.22, 10.61, 18.88], [3.68, 8.92, 20.76], [3.68, 11.07, 22.69], [5.15, 9.38, 24.6], [2.21, 11.54, 26.52], [3.67, 9.85, 28.45], [3.67, 12.48, 3.37], [2.2, 14.17, 5.26], [2.2, 12.01, 7.18], [0.73, 13.69, 9.09], [3.66, 11.53, 11.0], [2.19, 13.22, 12.93], [0.68, 14.91, 14.65], [3.66, 12.38, 16.95], [0.74, 14.47, 18.9], [2.21, 12.76, 20.78], [2.21, 14.92, 22.7], [3.68, 13.23, 24.6], [0.74, 15.38, 26.52], [2.2, 13.7, 28.45], [0.73, 2.59, 3.02], [0.73, 0.43, 4.95], [-0.74, 2.11, 6.86], [0.72, 3.79, 8.77], [0.71, 1.63, 10.69], [-0.75, 3.3, 12.62], [0.77, 1.29, 18.55], [0.75, 3.43, 20.46], [2.21, 1.74, 22.38], [0.74, 0.05, 24.28], [0.74, 2.21, 26.2], [2.2, 0.52, 28.11], [-0.74, 6.44, 3.02], [-0.74, 4.28, 4.95], [-2.21, 5.96, 6.86], [-0.74, 7.64, 8.77], [-0.75, 5.47, 10.69], [-2.21, 7.2, 12.63], [0.7, 4.99, 14.54], [-2.19, 6.81, 16.63], [-0.73, 5.15, 18.55], [-0.72, 7.27, 20.48], [0.75, 5.58, 22.37], [-0.72, 3.9, 24.28], [-0.73, 6.06, 26.2], [0.74, 4.36, 28.11], [-2.2, 10.28, 3.02], [-2.21, 8.12, 4.95], [-3.68, 9.8, 6.86], [-2.21, 11.48, 8.77], [-2.2, 9.32, 10.68], [-3.69, 10.94, 12.63], [-0.8, 8.83, 14.52], [-3.2, 9.89, 15.95], [-2.18, 8.96, 18.59], [-2.2, 11.12, 20.46], [-0.72, 9.43, 22.38], [-2.19, 7.74, 24.29], [-2.2, 9.9, 26.2], [-0.73, 8.21, 28.11], [2.2, 6.44, 3.02], [2.2, 4.28, 4.95], [0.73, 5.96, 6.86], [2.19, 7.64, 8.77], [2.19, 5.46, 10.69], [0.72, 7.16, 12.58], [3.66, 4.99, 14.53], [0.74, 6.79, 16.65], [2.2, 5.04, 18.45], [2.23, 7.26, 20.44], [3.68, 5.58, 22.36], [2.21, 3.9, 24.28], [2.21, 6.06, 26.2], [3.67, 4.36, 28.11], [0.73, 10.28, 3.02], [0.73, 8.12, 4.95], [-0.74, 9.8, 6.86], [0.73, 11.49, 8.77], [0.73, 9.32, 10.67], [-0.74, 11.01, 12.56], [2.18, 8.82, 14.51], [-0.69, 10.65, 16.64], [0.76, 8.96, 18.55], [0.75, 11.12, 20.46], [2.22, 9.43, 22.36], [0.74, 7.74, 24.28], [0.74, 9.9, 26.2], [2.21, 8.21, 28.11], [-0.74, 14.13, 3.02], [-0.74, 11.97, 4.95], [-2.21, 13.65, 6.86], [-0.74, 15.33, 8.77], [-0.74, 13.17, 10.68], [-2.21, 14.86, 12.58], [0.72, 12.68, 14.52], [-2.19, 14.48, 16.64], [-0.72, 12.82, 18.53], [-0.72, 14.97, 20.45], [0.74, 13.28, 22.37], [-0.73, 11.59, 24.28], [-0.73, 13.75, 26.2], [0.74, 12.05, 28.11], [3.67, 10.28, 3.02], [3.67, 8.12, 4.95], [2.2, 9.8, 6.86], [3.66, 11.49, 8.77], [3.66, 9.32, 10.68], [2.19, 11.01, 12.58], [5.16, 8.8, 14.57], [2.2, 10.65, 16.64], [3.71, 9.0, 18.49], [3.69, 11.12, 20.45], [5.15, 9.43, 22.37], [3.68, 7.74, 24.28], [3.68, 9.9, 26.19], [5.14, 8.21, 28.11], [2.2, 14.13, 3.02], [2.2, 11.97, 4.95], [0.73, 13.65, 6.86], [2.19, 15.33, 8.77], [2.19, 13.18, 10.69], [0.71, 14.89, 12.62], [3.66, 12.66, 14.54], [0.74, 14.52, 16.62], [2.21, 12.82, 18.54], [2.21, 14.97, 20.47], [3.68, 13.27, 22.38], [2.21, 11.59, 24.28], [2.21, 13.75, 26.2], [3.67, 12.05, 28.11], [-0.8, 3.26, 16.7]]}, "notes_on_the_results": {"doubts": ["For Al in place of Ta, with one Ta vacancy, in the perfect crystal: the final single point at its lowest form is magnetic, which lowers it by 0.06 eV in r²SCAN, and it wasn't relaxed in that state.", "For Al in place of Ta, with one Ta vacancy, in the perfect crystal: the final single point at its highest point in any direction is magnetic, which lowers it by 0.09 eV in r²SCAN, and it wasn't relaxed in that state."]}, "run_times": ["search for forms and paths on the learned potential PET-MAD (255 atoms): 4,973 s on 16 vCPUs (AMD EPYC).", "r²SCAN relaxations of forms, paths and saddles in the DFT code, 18 runs (255 atoms): 24 to 188 s each on one H100.", "force constants on the learned potential PET-MAD, from which DFT's optimiser starts, 16 runs (255 atoms): 63 to 372 s each on 8 vCPUs (AMD EPYC, Intel Xeon).", "search for forms and paths on the learned potential PET-MAD, 14 runs (127 to 255 atoms): 2 to 4,480 s each on 8 vCPUs (AMD EPYC, Intel Xeon).", "r²SCAN single point, with a search for lower electronic states, in the DFT code, 18 runs (127 to 432 atoms): 59 to 420 s each on one H100.", "PBEsol stresses of the perfect crystal, for its lattice, in the DFT code (2 atoms): 7 s on 16 vCPUs (AMD EPYC).", "PBEsol single point, with a search for lower electronic states, in the DFT code, 6 runs (127 to 255 atoms): 27 to 70 s each on one H100.", "RPBE stresses of the perfect crystal, for its lattice, in the DFT code (2 atoms): 10 s on 16 vCPUs (AMD EPYC).", "RPBE single point, with a search for lower electronic states, in the DFT code, 6 runs (127 to 255 atoms): 35 to 109 s each on one H100.", "r²SCAN single point, with a search for lower electronic states, in the DFT code (256 atoms): 68 s on one H200.", "PBEsol single point, with a search for lower electronic states, in the DFT code (256 atoms): 47 s on one H200.", "RPBE single point, with a search for lower electronic states, in the DFT code (256 atoms): 43 s on one H200.", "r²SCAN relaxations of forms, paths and saddles in the DFT code, 16 runs (127 atoms): 226 to 2,984 s each on 8 vCPUs (AMD EPYC, AMD EPYC 9755, Intel Xeon).", "r²SCAN single point, with a search for lower electronic states, in the DFT code (128 atoms): 491 s on 16 vCPUs (AMD EPYC).", "PBEsol single point, with a search for lower electronic states, in the DFT code (128 atoms): 308 s on 16 vCPUs (AMD EPYC).", "RPBE single point, with a search for lower electronic states, in the DFT code (128 atoms): 261 s on 16 vCPUs (AMD EPYC).", "r²SCAN relaxation (127 atoms): 360 s on 8 vCPUs (Intel Xeon).", "r²SCAN relaxation (431 atoms): 41 s on one H100."]}